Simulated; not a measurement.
{"title": "Diffusion of Mo through HfB₂, as an interstitial", "series": ["Guests in HfB₂, between the sites", "Mo in conducting borides, oxides and phosphides, between the sites"], "method": "Plane-wave PAW DFT in our DFT code, in a neutral periodic cell of the ideal crystal, of fixed size, at 0 K, with no zero-point energy or spin–orbit coupling. The learned potential PET-OMat-S 1.0 proposed starting structures, and gives none of the values. r²SCAN relaxed them with quicker settings: a 2×2×2 k-mesh, a smearing of 0.2 eV, coarser grids, larger cores for a host's late metals, and plane waves that fade out around 390 eV. r²SCAN's energies are single points at those structures, on a 5×5×5 mesh (interpolated from a coarser one) with that cutoff at 450 eV and a search for lower electronic and magnetic states, and are extrapolated from a smearing of 0.1 eV to none. PBEsol, RPBE and optB86b-vdW gave single points on the coarse mesh, with spin only where r²SCAN has moments and with those structures stretched to each one's own lattice, and take r²SCAN's correction for the mesh. HSE06 did likewise at r²SCAN's lattice, for r²SCAN's lowest form and highest saddle alone, though a hybrid on so coarse a mesh is unreliable in a conductor.", "search": "The potential found 18 forms and tried 83 paths between them. r²SCAN then made 27 relaxations, screened the saddles that could matter by single points, and made 12 climbing-image elastic bands, from bent starts. No saddle's vibrations were calculated. The search lets the guest push out a host atom that stays near, but adds no other defect to the ideal crystal. This is diffusion through the perfect lattice, while in a real film grain boundaries are often much faster.", "definitions": "The migration barrier is the highest saddle of the lowest path found on which the guest can travel without end, over the defect's lowest form. The highest saddle over the guest's own element is the solution energy plus the barrier. The guest comes from body-centred cubic Mo. A relaxation volume is by how much the defect would swell the crystal at a fixed shape (which the bulk modulus also assumes), and directions are on the conventional cell's three axes.", "known_errors": "Interstitials' barriers in compounds haven't been checked against measurements. In tests, a final mesh 1.6 times as dense moved 9 barriers by 0.01 eV on average (0.4% of their size, and 0.03 eV at most), and 21 vacancies' formation energies by 0.03 eV on average (1.4% of their size, and 0.13 eV at most). Cells of twice the size moved 14 barriers by 0.09 eV on average (3.0% of their size, and 0.39 eV at most), and 12 vacancies' formation energies by 0.07 eV on average (2.3% of their size, and 0.29 eV at most). VASP in our DFT code's place moved 7 barriers by 0.01 eV on average (0.3% of their size, and 0.02 eV at most), and 4 vacancies' formation energies by 0.01 eV on average (0.3% of their size, and 0.02 eV at most). The search can miss a lower path or form. Of 53 routes that a test searched again, twice as hard and with other potentials, 4 ended with a saddle or a resting form over 0.1 eV lower, and 2 with one that much higher, by up to 23% of the barrier. ", "doubts": ["Some of these results are doubtful; see the notes after them."], "host": {"name": "HfB₂", "structure": "AlB₂ type", "space_group": "P6/mmm (191)", "r²SCAN lattice constants, Å": [3.137, 3.137, 3.479], "r²SCAN bulk modulus, GPa": 258, "supercell": "192 sites, at least 12.55 Å from their images", "formation energy, eV per atom": {"r²SCAN": -1.07, "PBEsol": -1.08, "RPBE": -0.98, "optB86b-vdW": -1.04}, "r²SCAN mean Bader charges, e": {"Hf": 1.69, "B": -0.85}, "r²SCAN chemical potentials, in eV from the pure elements'": {"Hf-rich": {"Hf": 0.0, "B": -1.6}, "B-rich": {"Hf": -3.21, "B": 0.0}}}, "values": {"migration barrier, eV": {"r²SCAN": 2.07, "PBEsol": 1.83, "RPBE": 2.18, "optB86b-vdW": 1.95, "HSE06": 2.29}, "solution energy, eV": {"r²SCAN": 13.19, "PBEsol": 13.17, "RPBE": 12.44, "optB86b-vdW": 12.83}, "highest saddle over the guest's own element, eV": {"r²SCAN": 15.26, "PBEsol": 15.0, "RPBE": 14.62, "optB86b-vdW": 14.78}, "directions": "That barrier is for travel within the (0 0 1) plane or any equivalent.", "migration barrier in all three dimensions (an upper bound), eV": {"r²SCAN": 2.22, "PBEsol": 2.07, "RPBE": 2.28, "optB86b-vdW": 2.15}, "with the guest never resting on a host atom's site": {"lowest such form over the lowest of all, eV": {"r²SCAN": 1.12, "PBEsol": 0.97, "RPBE": 1.23, "optB86b-vdW": 1.07}, "migration barrier from that form, eV": {"r²SCAN": 0.95, "PBEsol": 0.86, "RPBE": 0.96, "optB86b-vdW": 0.88}}, "agreement": "r²SCAN, PBEsol, RPBE and optB86b-vdW put the migration barrier from 1.83 to 2.18 eV, a spread of 17% of r²SCAN's value."}, "rates": {"about": "Each is log₁₀ of a rate in s⁻¹, as ν exp(−E/kT) with that functional's energy. ν is 5.6 THz, the frequency in a sine-shaped well of the limiting hop's r²SCAN height, length and mass. That leaves out the entropy and the number of equivalent hops, which can add two or more decades, and an error of 0.1 eV is 0.75 decades at 400 °C.", "one interstitial's passages over the highest saddle": {"100 °C": {"r²SCAN": -15.2, "PBEsol": -11.9, "RPBE": -16.8, "optB86b-vdW": -13.6}, "400 °C": {"r²SCAN": -2.7, "PBEsol": -0.9, "RPBE": -3.6, "optB86b-vdW": -1.9}, "800 °C": {"r²SCAN": 3.0, "PBEsol": 4.2, "RPBE": 2.5, "optB86b-vdW": 3.6}}}, "the lowest form, in r²SCAN": {"form": "The guest is on a site of B, 0.48 Å from its centre. Empty or shared site: B (2.8 Å from the guest). An atom of B (2.2 Å from the guest) lies off the sites, 1.51 Å from an atom of B. An atom of B (3.2 Å from the guest) lies off the sites, 1.51 Å from an atom of B.", "guest's nearest atoms' distances, Å": {"B": [1.96, 2.2, 2.2, 2.2], "Hf": [2.47, 2.55]}, "guest's moment, μB": 0.0, "relaxation volume, Å³": 30.8, "atoms around the guest (x y z from it, Å)": "B -0.08 1.86 0.61; B -1.67 -1.42 0.14; B 1.68 -1.41 0.16; B -1.55 1.55 -0.21; Hf 1.72 0.40 -1.73; Hf -1.72 0.27 -1.86; Hf 1.61 0.50 2.03; Hf -1.63 0.50 2.03; B 1.58 2.27 0.22; Hf 0.01 -2.31 -1.59; Hf 0.00 -2.23 1.90; B -1.38 2.83 0.57; B 3.18 -0.46 0.18; B -3.23 -0.52 0.16; B 0.01 -0.49 -3.37; B 3.14 1.36 0.19; B -3.22 1.24 0.13; Hf -0.02 3.11 -1.51"}, "the highest saddle, in r²SCAN": {"on a hop in which": "the guest moves 1.2 Å", "guest's nearest atoms' distances, Å": {"B": [1.98, 2.1, 2.31, 2.38, 2.46], "Hf": [2.1, 2.32]}, "guest's Bader charge, e": -0.04, "guest's Bader volume, Å³": 12.8, "guest's moment, μB": 0.0, "relaxation volume, Å³": 27.8, "atoms around the guest (x y z from it, Å)": "B 0.88 0.11 -1.77; Hf -1.43 1.42 0.57; B -1.03 -1.01 -1.53; B 0.71 -0.01 2.20; Hf 0.82 -2.10 0.54; B 0.69 1.82 -1.37; B -0.88 -0.88 2.13; Hf 2.38 0.93 0.45; B 2.26 -0.89 -1.37; B -2.50 0.04 -1.34; B 0.64 1.82 2.16; Hf -2.44 -1.75 0.41; B -0.91 -2.75 -1.37; B -0.94 2.79 -1.36; B 2.28 -0.92 2.22; Hf -0.90 0.92 -3.08; B -2.53 0.06 2.23; B -2.54 1.88 -1.42"}, "path": {"about": "Energies here are r²SCAN's with the quicker settings, over form A, which is the lowest with the final ones. These hops can be repeated without end, and each round advances the guest by 1.57 Å along [1 0 0] on average.", "forms": {"A": {"energy, eV": 0.0, "form": "The guest is on a site of B, 0.48 Å from its centre. Empty or shared site: B (2.8 Å from the guest). An atom of B (2.2 Å from the guest) lies off the sites, 1.51 Å from an atom of B. An atom of B (3.2 Å from the guest) lies off the sites, 1.51 Å from an atom of B."}, "B": {"energy, eV": 1.19, "form": "The guest lies off the sites, 1.25 Å from the nearest."}, "C": {"energy, eV": 1.53, "form": "The guest lies off the sites, 1.16 Å from the nearest. Empty or shared site: Hf (1.2 Å from the guest). An atom of Hf lies off the sites, 2.05 Å from the guest."}}, "hops": [{"from": "B", "to": "C", "in which": "the guest moves 1.2 Å", "top, eV": 2.08}, {"from": "C", "to": "B", "in which": "the guest moves 1.2 Å", "top, eV": 2.08}]}, "notes_on_the_results": {"doubts": ["The search stopped with hops still untried that might give a lower path."]}, "run_times": ["r²SCAN relaxation of the perfect supercell, in our DFT code (192 atoms): 156 s on 16 vCPUs (AMD EPYC).", "r²SCAN single points at the full cutoff, on the fine mesh with a search for lower electronic states, and on the coarse mesh, in our DFT code, 6 runs (192 to 193 atoms): 1,450 to 4,075 s each on 32 vCPUs (Intel Xeon).", "single points in PBEsol, RPBE, optB86b-vdW, in our DFT code, 2 runs (192 to 193 atoms): 279 to 2,415 s each on 8 vCPUs (AMD EPYC, AMD EPYC 9755).", "relaxations of a reference crystal or molecule in each functional, in our DFT code, 8 runs (1 to 36 atoms): 5 to 37 s each on 8 vCPUs (AMD EPYC).", "a search for forms and paths with the learned potential PET-OMat-S 1.0, which only proposes structures (193 atoms): 2,040 s on 8 vCPUs (Intel Xeon).", "a stretch of the search for the lowest path, which is many r²SCAN relaxations and elastic bands, in our DFT code, 8 runs (193 atoms): 1,640 to 9,637 s each on 16 vCPUs (AMD EPYC, Intel Xeon).", "single points in HSE06, in our DFT code (193 atoms): 102 s on one H100."]}